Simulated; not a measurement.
{"series": "Paramagnetic pairs with B on a site of Si in 4H-SiC, at the charge +1", "what_changes": "its partner (a small v is a vacancy)", "about": "These values are gathered from the members' own records, and the series may have further members that aren't given here. A pair of members is compared in the methods that have both. The methods disagree on it if two put it in opposite orders, each by more than any stated margin, and it's otherwise too close to tell if one is within that margin. Signs are counted likewise. A percentage is null where the mean size is within the margin. Agreement between methods doesn't show that they're right.", "quantities": [{"quantity": "the principal hyperfine coupling of ¹³C, for the shell and along the axis where it's largest in HSE06, in MHz", "methods_and_checks": ["These are calculated by DFT in VASP, in HSE06, a dielectric-dependent PBE0, r²SCAN and PBEsol, all at HSE06's static structure, with no spin–orbit coupling. Even in the hybrids, a small isotropic part can be off by tens of per cent or more for that reason, as each record's tests on radicals show. Each cell has one k-point. For the same spin density a coupling goes as 1/S. Against measured couplings, HSE06's median error in size was 7% for nuclei other than transition-metal guests' own, which passed our check, and 39% for those, which missed it: d³ and d⁵ ions were too small, and the d⁷ and d⁸ ions of Co, Ni and Cu too large."], "members": [{"member": "Cl_C, S = 1/2", "note": "on the hexagonal site of C and the quasi-cubic site of Si. In PBEsol this coupling differs between the one k-point and a mesh by 23% of the larger.", "HSE06": 32.8, "DD-PBE0": 32.7, "r²SCAN": 36.1, "PBEsol": 32.1}, {"member": "F_C, S = 1/2", "note": "on the hexagonal site of Si and the quasi-cubic site of C; never the lowest charge", "HSE06": 20.6, "DD-PBE0": 20.5, "r²SCAN": 21.8, "PBEsol": 20.2}, {"member": "Mg_Si, S = 1", "note": "on the quasi-cubic site of Si and the quasi-cubic site of Si", "HSE06": 67.0, "DD-PBE0": 59.9, "r²SCAN": 76.9, "PBEsol": 43.9}], "agreement": {"margin": 1.0, "all methods": {"on_each_member's_sign": {"agree": 3, "disagree": 0}, "on_each_pair's_order": {"agree": 3, "disagree": 0}}, "DD-PBE0 against HSE06": {"on_each_member's_sign": {"agree": 3, "disagree": 0}, "on_each_pair's_order": {"agree": 3, "disagree": 0}, "mean_difference": -2.43, "mean_absolute_difference_as_percent_of_the_mean_size": 6.1, "mean_absolute_difference_in_changes_between_members_as_percent_of_their_mean_size": 15.1}, "r²SCAN against HSE06": {"on_each_member's_sign": {"agree": 3, "disagree": 0}, "on_each_pair's_order": {"agree": 3, "disagree": 0}, "mean_difference": 4.8, "mean_absolute_difference_as_percent_of_the_mean_size": 12.0, "mean_absolute_difference_in_changes_between_members_as_percent_of_their_mean_size": 18.8}, "PBEsol against HSE06": {"on_each_member's_sign": {"agree": 3, "disagree": 0}, "on_each_pair's_order": {"agree": 3, "disagree": 0}, "mean_difference": -8.07, "mean_absolute_difference_as_percent_of_the_mean_size": 20.1, "mean_absolute_difference_in_changes_between_members_as_percent_of_their_mean_size": 48.9}}}, {"quantity": "the principal hyperfine coupling of ²⁹Si, for the shell and along the axis where it's largest in HSE06, in MHz", "methods_and_checks": ["These are calculated by DFT in VASP, in HSE06, a dielectric-dependent PBE0, r²SCAN and PBEsol, all at HSE06's static structure, with no spin–orbit coupling. Even in the hybrids, a small isotropic part can be off by tens of per cent or more for that reason, as each record's tests on radicals show. Each cell has one k-point. For the same spin density a coupling goes as 1/S. Against measured couplings, HSE06's median error in size was 7% for nuclei other than transition-metal guests' own, which passed our check, and 39% for those, which missed it: d³ and d⁵ ions were too small, and the d⁷ and d⁸ ions of Co, Ni and Cu too large."], "members": [{"member": "Cl_C, S = 1/2", "note": "on the hexagonal site of C and the quasi-cubic site of Si", "HSE06": -195.0, "DD-PBE0": -181.0, "r²SCAN": -212.0, "PBEsol": -151.0}, {"member": "F_C, S = 1/2", "note": "on the hexagonal site of Si and the quasi-cubic site of C; never the lowest charge", "HSE06": -384.0, "DD-PBE0": -354.0, "r²SCAN": -442.0, "PBEsol": -291.0}, {"member": "Mg_Si, S = 1", "note": "on the quasi-cubic site of Si and the quasi-cubic site of Si", "HSE06": 14.7, "DD-PBE0": 13.1, "r²SCAN": 13.9, "PBEsol": 9.46}], "agreement": {"margin": 1.0, "all methods": {"on_each_member's_sign": {"agree": 3, "disagree": 0}, "on_each_pair's_order": {"agree": 3, "disagree": 0}}, "DD-PBE0 against HSE06": {"on_each_member's_sign": {"agree": 3, "disagree": 0}, "on_each_pair's_order": {"agree": 3, "disagree": 0}, "mean_difference": 14.1, "mean_absolute_difference_as_percent_of_the_mean_size": 7.7, "mean_absolute_difference_in_changes_between_members_as_percent_of_their_mean_size": 7.9}, "r²SCAN against HSE06": {"on_each_member's_sign": {"agree": 3, "disagree": 0}, "on_each_pair's_order": {"agree": 3, "disagree": 0}, "mean_difference": -25.3, "mean_absolute_difference_as_percent_of_the_mean_size": 12.8, "mean_absolute_difference_in_changes_between_members_as_percent_of_their_mean_size": 14.3}, "PBEsol against HSE06": {"on_each_member's_sign": {"agree": 3, "disagree": 0}, "on_each_pair's_order": {"agree": 3, "disagree": 0}, "mean_difference": 43.9, "mean_absolute_difference_as_percent_of_the_mean_size": 24.0, "mean_absolute_difference_in_changes_between_members_as_percent_of_their_mean_size": 24.6}}}]}